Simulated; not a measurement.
{"property": "nucleation of a metal on a surface: a small cluster, flat against heaped", "metal": "Re", "atoms": 5, "substrate": "bare rutile TiO₂(110)", "series": ["Re clusters on bare rutile TiO₂(110), by the number of atoms", "Clusters of 5 atoms on bare rutile TiO₂(110), by the metal", "Clusters of 5 Re atoms, by the substrate"], "slab": "The slab was cut from the bulk crystal, with 3 trilayers, of which the lowest is held. Its back has split water, which stands in for the crystal below. Its cell has 126 atoms. Binding on this face swings with the number of layers. The slab's highest filled level lies in its lower half, about 0.3 eV inside the upper half's gap.", "method": "Plane-wave PAW DFT, with a dipole correction, a 2×2 k-mesh and 0.03 eV of Gaussian smearing, from which the energies are extrapolated to none. r²SCAN+rVV10 (cutoff 570 eV) chose the structures. PBEsol (510 eV) and rev-vdW-DF2 (510 eV) relaxed those again wherever they give a value, with no wider search. All are on r²SCAN+rVV10's lattice. In the DFT code each final energy had a search for lower electronic states with collinear spins, which doesn't try every magnetic order. There is no spin–orbit, zero-point or thermal term, and no vibrations were calculated. The free atom is in each method's lowest state, which needn't be the real atom's.", "search": "The learned potentials PET-MAD-S v1.6.0 and PET-OMat-S v1.0.0 (with D3) and a third one relaxed 470 random, grown and altered starts, and any that split or came within 4.3 Å of its periodic image was dropped. r²SCAN+rVV10 at 450 eV on a 1×1 k-mesh shifted off Γ began to relax 24 of their low structures, and went on with 7, of which 4 had the full settings. A potential also chose some of the relaxations' steps, but every structure here ends on DFT's own forces (at most 0.06 eV/Å, or 0.08 in the other relaxed methods).", "definitions": "A cluster is heaped if an atom sits on top of others, or stands over 1.2 Å above one and clearly further from the slab, so an upright one counts. Any other is called flat, and can be tilted, puckered or even three-dimensional. Either may be a saddle. One under which a bond of the slab has parted counts apart, as reacted. Reactions, alloying and defects weren't searched for. But for their difference, the energies are of the lower of flat and heaped, and a positive binding is a gain.", "known_errors": "This method missed our own marks against measurements. In r²SCAN+rVV10, dimers' binding on metals had a median error of 47% (0.09 eV; always guessing the measured median gives 34%), too strong in 6 of 14, with the right sign in 10 of 11 changes over 0.1 eV. Lone atoms' binding, nearly all on metals, had a median error of 26% (0.53 eV; always guessing the measured median gives 15%), too strong in 21 of 26, with the right sign in 48 of 62 changes over 0.1 eV. Whether the flat cluster of six is the lower gave the observed wetting in 50 of 59 pairs, and wrongly said 'wets' in 9 and 'does not wet' in 0, while guessing that metals alone are wetted gets 50. No nitride, silica or passivated face was among these. A search of twice the effort from another seed, on 25 random pairs of this sort, ended over 0.1 eV lower for 8 of 129 structures and as much higher for 1 (by at most 1.2 eV, or 11% of that one's binding against free atoms). It found 6 forms that the first hadn't, and missed 3. With a denser mesh (and a metal one layer thicker) or a wider sheet, the binding per atom of 12 clusters of four against free atoms moved by at most 0.09 eV (2%). Heaped less flat moved by at most 0.11 eV (10% of its mean size), but for one case whose new search missed the lowest heap, by 2.0 eV.", "doubts": ["Some of these results are doubtful; see the notes after them."], "energies_eV": {"heaped less flat, for the whole cluster (positive if flat is lower)": {"r²SCAN+rVV10": -1.88, "PBEsol": -1.94, "rev-vdW-DF2": -1.69}, "binding per atom, against lone adatoms": {"r²SCAN+rVV10": 2.44, "PBEsol": 2.45, "rev-vdW-DF2": 2.23}, "binding of the last atom, against a lone adatom": {"r²SCAN+rVV10": 3.23, "PBEsol": 3.45, "rev-vdW-DF2": 3.14}, "energy per atom over the bulk metal": {"r²SCAN+rVV10": 2.77, "PBEsol": 2.73, "rev-vdW-DF2": 2.64}, "binding per atom, against free atoms": {"r²SCAN+rVV10": 5.19, "PBEsol": 6.06, "rev-vdW-DF2": 5.45}, "binding against two clusters, of 3 and 2 atoms": {"r²SCAN+rVV10": 3.2, "PBEsol": 3.39, "rev-vdW-DF2": 3.16}}, "agreement_on_the_sign": {"heaped less flat, for the whole cluster (positive if flat is lower)": "all 3 methods agree", "binding per atom, against lone adatoms": "all 3 methods agree"}, "structures_in_r²SCAN+rVV10": {"surface_cell_ang": [[10.97, 0.0], [3.31, 10.46]], "flat": {"shape": "planar", "raised_atoms": 0, "distances_between_neighbours_ang": [2.3, 2.33, 2.36, 2.36, 2.37, 2.87, 2.96], "each_atom's_nearest_in_the_slab_ang": ["O 1.94", "O 2.04, O 2.10, O 2.29", "O 1.91", "O 2.14, O 2.24", "O 2.11"], "heights_over_the_clean_slab's_highest_atom_but_H_ang": [1.08, 0.56, 1.04, 0.89, 1.12], "largest_move_of_a_slab_atom_but_H_ang": 0.58, "bader_charge_e": 2.28, "atoms'_Hirshfeld_moments_muB": [0.0, 0.0, 0.1, 0.0, 0.8], "moment_of_the_cell_muB": 1.1, "work_function_eV": 4.6, "binding_within_the_cluster_lifted_off_and_frozen_eV": 14.46, "binding_of_that_frozen_cluster_to_the_slab_eV": 9.61, "distance_to_its_periodic_image_ang": 7.0, "atoms_from_its_middle_ang": ["Re -0.25 -1.81 0.14", "Re -0.68 1.08 -0.38", "Re 1.69 -0.46 0.10", "Re -2.26 -0.65 -0.04", "Re 1.49 1.83 0.18"], "nearest_slab_atoms_ang": ["O 2.91 -1.61 -0.81", "O 0.39 -3.38 -0.79", "O -0.79 0.95 -2.41", "O -0.75 3.10 -0.92", "O 1.77 2.61 -1.76", "O -3.31 -1.05 -1.86", "O -2.90 1.33 -0.89", "Ti -1.19 -1.11 -2.22", "Ti 1.20 0.62 -2.23", "Ti -2.02 2.54 -2.40", "O 0.73 -1.20 -2.62", "O 3.19 0.60 -2.33", "O -1.76 -3.00 -2.28", "Ti -4.37 0.74 -2.03", "Ti 1.83 -2.74 -2.37", "Ti 3.59 2.44 -2.41"]}, "heaped": {"shape": "three-dimensional", "raised_atoms": 1, "distances_between_neighbours_ang": [2.36, 2.36, 2.37, 2.47, 2.47, 2.51, 2.52, 2.66], "each_atom's_nearest_in_the_slab_ang": ["O 2.03, O 2.21", "O 2.03, O 2.21", "O 2.10, O 2.16", "Ti 3.74", "O 2.10, O 2.16"], "heights_over_the_clean_slab's_highest_atom_but_H_ang": [0.91, 0.91, 0.82, 2.54, 0.81], "largest_move_of_a_slab_atom_but_H_ang": 0.33, "bader_charge_e": 2.23, "atoms'_Hirshfeld_moments_muB": [0.0, 0.0, 0.7, -0.4, 0.7], "moment_of_the_cell_muB": 1.9, "work_function_eV": 4.19, "binding_within_the_cluster_lifted_off_and_frozen_eV": 16.14, "binding_of_that_frozen_cluster_to_the_slab_eV": 9.81, "distance_to_its_periodic_image_ang": 7.5, "atoms_from_its_middle_ang": ["Re 0.18 1.78 -0.29", "Re 1.75 -0.36 -0.29", "Re -1.72 0.21 -0.38", "Re 0.11 0.08 1.34", "Re -0.32 -1.70 -0.39"], "nearest_slab_atoms_ang": ["O -1.18 2.97 -1.21", "O 2.48 -2.02 -1.21", "O -0.03 -3.66 -1.09", "O -3.50 1.08 -1.09", "O 0.08 -1.58 -2.51", "O -1.48 0.55 -2.50", "O 1.13 2.39 -2.18", "O 2.62 0.35 -2.19", "Ti 0.52 0.38 -2.36", "Ti -1.95 -1.43 -2.66", "Ti 1.40 -3.07 -2.56", "Ti -2.50 2.25 -2.56", "Ti 3.85 -1.30 -2.37", "Ti -0.07 4.06 -2.37", "O -3.80 -1.25 -2.39", "O -2.34 -3.25 -2.40", "O 4.92 -0.45 -1.15", "O 1.05 4.83 -1.16"]}}, "lone_adatom": {"binding_against_the_free_atom_eV": {"r²SCAN+rVV10": 2.75, "PBEsol": 3.61, "rev-vdW-DF2": 3.21}, "in_r²SCAN+rVV10": {"each_atom's_nearest_in_the_slab_ang": ["O 1.77, O 1.78"], "heights_over_the_clean_slab's_highest_atom_but_H_ang": [0.85], "largest_move_of_a_slab_atom_but_H_ang": 0.51, "bader_charge_e": 1.19, "atoms'_Hirshfeld_moments_muB": [1.0], "moment_of_the_cell_muB": 0.6, "work_function_eV": 4.7}}, "free_atom's_unpaired_electrons": {"r²SCAN+rVV10": 5.0, "PBEsol": 5.0, "rev-vdW-DF2": 5.0, "HSE06+D3(BJ)": 5.0}, "bulk_metal_cohesive_energy_eV": {"r²SCAN+rVV10": 7.96, "PBEsol": 8.79, "rev-vdW-DF2": 8.08}, "clean_slab_in_r²SCAN+rVV10": {"band_edges_from_the_vacuum_on_a_2x2_mesh_through_Gamma_eV": [-7.53, -5.3]}, "other_runs": "Those of the lone adatom, the clean slab and the other references are in this pair's record of two atoms, and each smaller cluster's in its own.", "notes_on_the_results": {"doubts": ["With 1 and 4 Re a reacted structure lies lower in r²SCAN+rVV10, so the intact ones that the energies use are only metastable.", "The program questioned the state or energy of the lone adatom in HSE06+D3(BJ) (changed_filling, gap_may_close), the flat cluster of 4 in HSE06+D3(BJ) (excitonic_instability) and the heaped cluster of 4 in HSE06+D3(BJ) (excitonic_instability)."]}, "run_times": ["relaxations with a learned potential, and not DFT, 5 runs (131 atoms): 1 to 34 s each on one shared H100.", "search for a cluster's structures on the learned potential PET-MAD-S v1.6.0 (131 atoms): 736 s on 8 vCPUs (Intel Xeon).", "search for a cluster's structures on the learned potential PET-OMat-S v1.0.0 (131 atoms): 609 s on 8 vCPUs (Intel Xeon).", "r²SCAN+rVV10 points of a first look at a cluster, in the DFT code, 16 runs (131 atoms): 19 to 37 s each on one H100.", "r²SCAN+rVV10 points of a first look at a cluster (first steps chosen on PET-OMat-S v1.0.0, corrected to them), in the DFT code, 3 runs (131 atoms): 30 to 44 s each on one H100.", "r²SCAN+rVV10 points of a first look at a cluster (first steps chosen on PET-MAD-S v1.6.0, corrected to them), in the DFT code, 5 runs (131 atoms): 30 to 35 s each on one H100.", "r²SCAN+rVV10 points that relax a cluster (first steps chosen on PET-MAD-S v1.6.0, corrected to them), in the DFT code, 2 runs (131 atoms): 34 to 40 s each on one H100.", "r²SCAN+rVV10 points that relax a cluster, in the DFT code, 5 runs (131 atoms): 20 to 58 s each on one H100.", "r²SCAN+rVV10 points that relax a cluster, with the search for lower states (first steps chosen on PET-MAD-S v1.6.0, corrected to them), in the DFT code, 2 runs (131 atoms): 74 to 110 s each on one H100.", "r²SCAN+rVV10 points that relax a cluster, with the search for lower states, in the DFT code, 2 runs (131 atoms): 49 to 89 s each on one H100.", "PBEsol points that relax a cluster, with the search for lower states (first steps chosen on PET-MAD-S v1.6.0, corrected to them), in the DFT code, 2 runs (131 atoms): 46 to 55 s each on one H100.", "rev-vdW-DF2 points that relax a cluster, with the search for lower states (first steps chosen on PET-MAD-S v1.6.0, corrected to them), in the DFT code, 2 runs (131 atoms): 49 to 56 s each on one H100.", "r²SCAN+rVV10 single points of a cluster lifted off its slab, with the search for lower states, in the DFT code, 2 runs (5 atoms): 25 to 28 s each on one H100."]}